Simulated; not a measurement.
{"title": "S dissolved in CsCl-type RuSi, between its sites and at its vacancies", "series": ["Light impurities in CsCl-type RuSi, at Ru vacancies", "Light impurities in CsCl-type RuSi, at Si vacancies", "Light impurities in CsCl-type RuSi, between the sites", "S in silicides, at vacancies", "S in silicides, between the sites"], "method": "Plane-wave PAW DFT in VASP 6.6.1, in a neutral periodic cell of the ideal crystal, of fixed size, with no spin–orbit coupling. The supercells have no spin, though PBEsol tested the guest's main structures for a moment. The learned potentials PET-OMat-S 1.0 and PET-MAD-S 1.6 proposed structures and shaped the optimiser's steps, and give none of the values. r²SCAN relaxed them with quicker settings: a coarse 2×2×2 k-mesh, a smearing of 0.2 eV, a cutoff of 400 eV, and softer PAW datasets, some with fewer semicore shells. Those also gave the guest's force constants, by central differences with the host held still. Its final energies are single points at 500 eV, with the recommended or harder datasets, on a 5×5×5 mesh in the coarse mesh's density (Harris's energy), extrapolated from a smearing of 0.1 eV to none. For those each structure was given any symmetry that it had within 0.1 Å, and stretched to those datasets' lattice, which was relaxed at 800 eV. r²SCAN+rVV10, PBEsol and RPBE gave single points at those structures on the coarse mesh, stretched to each one's own lattice (for r²SCAN+rVV10 only to first order, by the pressure), and take r²SCAN's correction for the mesh and its force constants. Each relaxed its own gases and elements.", "search": "Each potential relaxed the guest from starts all over the crystal and within 2.8 Å of each vacancy, and shook the lowest forms. Forms with a neighbour of another element in the vacancy, and the guest at that neighbour's site, were also sought. r²SCAN screened the unlike low ones by single points, and relaxed the likeliest. A lower form can be missed, and the guest meets no other defect or guest. Twenty random cases were searched again, harder and from another seed but with the same potentials. They gave no lower interstitial, and one trap that was 0.04 eV lower. ", "definitions": "A solution energy is that of putting one guest atom in the crystal, in the lowest form found, and is positive where that costs energy. It's static unless it has the zero-point energies, of the guest and the gas alone. At a vacancy the guest may take the empty site or lie beside it, and the removed atom joins its own pure element (hexagonal close-packed Ru; diamond-cubic Si), so those energies are lower in a crystal that is poor in that element, and the sites are not for one equilibrium. A binding energy is that gained when an interstitial guest meets a vacancy that is already there. A solubility is the guests per host atom in equilibrium with 1 bar of each named gas, for an ideal gas and guests that don't meet. Above about −2 it only says how far the guest's activity must fall for the solution to be dilute, and any compound that the guest forms with the host would cap it. Values at a temperature count the guest's own harmonic vibrations and its equivalent places, but not the host's vibrations, expansion, melting or changes of phase, which can be worth a decade or two. A relaxation volume is the defect's swelling of the crystal at a fixed shape: the rise in the cell's pressure times its volume, over the bulk modulus for an even scaling of the perfect crystal. A free crystal's can differ much where the crystal is anisotropic or its atoms shift under pressure, and a small one even in sign. The strain energy is roughly what the even swelling would release, and hasn't been taken off.", "known_errors": "We found no sound measurement for this sort of guest and host, so these values are unchecked. In tests, a still finer mesh moved solution and binding energies by up to 0.07 eV (6%) in eight cases, harder datasets at 600 eV by up to 0.04 eV (1%) in six, and a self-consistent density moved five solution energies by up to 0.03 eV (1%). Seventeen metals' vacancies were within 3% of a second program's. The fine mesh's own correction can be 0.6 eV (20 to 60%), so the other methods, which borrow it, aren't wholly independent. The cell's size wasn't tested. Relaxation volumes come from the coarse mesh, and were up to 12% off for five interstitials, and probably about 20% for copper's vacancy, though one doubtful test gave 50%.", "doubts": ["Some of these results are doubtful; see the notes after them."], "host": {"name": "CsCl-type RuSi", "structure": "CsCl type", "space_group": "Pm-3m (221)", "r²SCAN lattice constants, Å": [2.916, 2.916, 2.916], "r²SCAN bulk modulus, under a uniform stretch with no relaxation, GPa": 280, "supercell": "108 sites, about 12 Å or more from their images", "formation energy, eV per atom": {"r²SCAN": -0.64, "r²SCAN+rVV10": -0.66, "PBEsol": -0.72, "RPBE": -0.61}, "r²SCAN mean Bader charges, e": {"Ru": -0.78, "Si": 0.78}}, "forms": {"as an interstitial": {"solution energy, eV": {"from S₂ gas": {"static": {"r²SCAN": 6.1, "r²SCAN+rVV10": 6.02, "PBEsol": 5.52, "RPBE": 5.8}, "with zero-point energies": {"r²SCAN": 6.16, "r²SCAN+rVV10": 6.07, "PBEsol": 5.57, "RPBE": 5.85}}, "from H₂S, leaving H₂": {"static": {"r²SCAN": 6.92, "r²SCAN+rVV10": 6.83, "PBEsol": 6.49, "RPBE": 6.57}, "with zero-point energies": {"r²SCAN": 6.86, "r²SCAN+rVV10": 6.77, "PBEsol": 6.43, "RPBE": 6.51}}}, "agreement": "r²SCAN, r²SCAN+rVV10, PBEsol and RPBE put the static solution energy from S₂ gas from 5.52 to 6.10 eV, a spread of 10% of r²SCAN's value.", "log₁₀ of the solubility in this form": {"under S₂": {"100 °C": {"r²SCAN": -87.4, "r²SCAN+rVV10": -86.2, "PBEsol": -79.5, "RPBE": -83.3}, "400 °C": {"r²SCAN": -50.4, "r²SCAN+rVV10": -49.8, "PBEsol": -46.1, "RPBE": -48.1}, "800 °C": {"r²SCAN": -33.2, "r²SCAN+rVV10": -32.8, "PBEsol": -30.5, "RPBE": -31.8}}, "under H₂S and H₂": {"100 °C": {"r²SCAN": -95.3, "r²SCAN+rVV10": -94.1, "PBEsol": -89.5, "RPBE": -90.6}, "400 °C": {"r²SCAN": -53.8, "r²SCAN+rVV10": -53.1, "PBEsol": -50.5, "RPBE": -51.2}, "800 °C": {"r²SCAN": -34.4, "r²SCAN+rVV10": -34.0, "PBEsol": -32.4, "RPBE": -32.8}}}, "r²SCAN's lowest form": {"form": "The guest lies 1.48 Å from the nearest site, which is one of Si.", "guest's nearest atoms' distances, Å": {"Si": [2.07, 2.07], "Ru": [2.2, 2.2, 2.38, 2.38]}, "guest's Bader charge, e": -1.32, "guest's Bader volume, Å³": 13.5, "quanta of the guest's vibrations, meV": [39, 55, 58], "relaxation volume, Å³": 25.0, "strain energy of the fixed cell, eV": 0.41, "atoms around the guest (x y z from it, Å)": "Si -0.32 0.00 2.05; Si -0.32 0.00 -2.05; Ru 1.24 -1.82 0.00; Ru 1.24 1.82 0.00; Ru -1.78 1.59 0.00; Ru -1.78 -1.59 0.00; Si 2.63 0.00 -1.43; Si 2.63 0.00 1.43; Si -0.28 -3.01 -1.50; Si -0.28 -3.01 1.50; Si -0.28 3.01 -1.50; Si -0.28 3.01 1.50"}}, "at the Ru vacancy": {"lone vacancy's formation energy, eV": {"r²SCAN": 1.98, "r²SCAN+rVV10": 2.07, "PBEsol": 2.04, "RPBE": 1.89}, "solution energy, with the making of the vacancy, eV": {"from S₂ gas": {"static": {"r²SCAN": 4.56, "r²SCAN+rVV10": 4.41, "PBEsol": 3.72, "RPBE": 4.22}, "with zero-point energies": {"r²SCAN": 4.59, "r²SCAN+rVV10": 4.44, "PBEsol": 3.75, "RPBE": 4.25}}, "from H₂S, leaving H₂": {"static": {"r²SCAN": 5.38, "r²SCAN+rVV10": 5.22, "PBEsol": 4.69, "RPBE": 4.99}, "with zero-point energies": {"r²SCAN": 5.29, "r²SCAN+rVV10": 5.14, "PBEsol": 4.6, "RPBE": 4.91}}}, "binding energy, eV": {"static": {"r²SCAN": 3.53, "r²SCAN+rVV10": 3.67, "PBEsol": 3.84, "RPBE": 3.46}, "with zero-point energies": {"r²SCAN": 3.55, "r²SCAN+rVV10": 3.7, "PBEsol": 3.86, "RPBE": 3.49}}, "agreement": "r²SCAN, r²SCAN+rVV10, PBEsol and RPBE put the static binding energy from 3.46 to 3.84 eV, a spread of 11% of r²SCAN's value.", "log₁₀ of the vacancies per host atom that would trap half of the guests": {"100 °C": {"r²SCAN": -48.5, "r²SCAN+rVV10": -50.5, "PBEsol": -52.7, "RPBE": -47.6}, "400 °C": {"r²SCAN": -27.3, "r²SCAN+rVV10": -28.3, "PBEsol": -29.6, "RPBE": -26.7}, "800 °C": {"r²SCAN": -17.4, "r²SCAN+rVV10": -18.1, "PBEsol": -18.8, "RPBE": -17.1}}, "in r²SCAN": {"form": "The guest lies 0.77 Å from the nearest site, which is one of Ru. Site with no atom of its own within 0.7 Å: Ru (0.8 Å from the guest).", "guest's nearest atoms' distances, Å": {"Si": [2.17, 2.17, 2.72, 2.72, 2.72, 2.72], "Ru": [2.48, 2.48]}, "guest's Bader charge, e": -1.29, "guest's Bader volume, Å³": 15.5, "quanta of the guest's vibrations, meV": [30, 32, 40], "relaxation volume, Å³": 7.9, "strain energy of the fixed cell, eV": 0.04, "atoms around the guest (x y z from it, Å)": "Si 1.00 1.00 -1.65; Si 1.00 1.00 1.65; Ru -0.54 2.42 0.00; Ru 2.42 -0.54 0.00; Si -2.06 0.90 1.52; Si 0.90 -2.06 1.52; Si -2.06 0.90 -1.52; Si 0.90 -2.06 -1.52; Si -1.93 -1.93 -1.39; Si -1.93 -1.93 1.39; Ru -0.57 -0.57 3.00; Ru -0.57 -0.57 -3.00; Ru 2.40 2.40 0.00"}}, "at the Si vacancy": {"lone vacancy's formation energy, eV": {"r²SCAN": 0.21, "r²SCAN+rVV10": 0.39, "PBEsol": 0.89, "RPBE": 0.44}, "solution energy, with the making of the vacancy, eV": {"from S₂ gas": {"static": {"r²SCAN": 2.03, "r²SCAN+rVV10": 1.87, "PBEsol": 1.49, "RPBE": 2.01}, "with zero-point energies": {"r²SCAN": 2.05, "r²SCAN+rVV10": 1.89, "PBEsol": 1.51, "RPBE": 2.03}}, "from H₂S, leaving H₂": {"static": {"r²SCAN": 2.85, "r²SCAN+rVV10": 2.69, "PBEsol": 2.46, "RPBE": 2.78}, "with zero-point energies": {"r²SCAN": 2.75, "r²SCAN+rVV10": 2.59, "PBEsol": 2.37, "RPBE": 2.69}}}, "binding energy, eV": {"static": {"r²SCAN": 4.29, "r²SCAN+rVV10": 4.54, "PBEsol": 4.91, "RPBE": 4.23}, "with zero-point energies": {"r²SCAN": 4.32, "r²SCAN+rVV10": 4.57, "PBEsol": 4.95, "RPBE": 4.26}}, "agreement": "r²SCAN, r²SCAN+rVV10, PBEsol and RPBE put the static binding energy from 4.23 to 4.91 eV, a spread of 16% of r²SCAN's value.", "log₁₀ of the vacancies per host atom that would trap half of the guests": {"100 °C": {"r²SCAN": -58.1, "r²SCAN+rVV10": -61.4, "PBEsol": -66.5, "RPBE": -57.3}, "400 °C": {"r²SCAN": -32.2, "r²SCAN+rVV10": -34.1, "PBEsol": -36.9, "RPBE": -31.8}, "800 °C": {"r²SCAN": -20.2, "r²SCAN+rVV10": -21.4, "PBEsol": -23.1, "RPBE": -19.9}}, "in r²SCAN": {"form": "The guest is on a site of Si, 0.21 Å from its centre.", "guest's nearest atoms' distances, Å": {"Ru": [2.4, 2.4, 2.4, 2.4, 2.69, 2.69, 2.69, 2.69], "Si": [2.78, 2.96, 2.96, 2.96, 2.96]}, "guest's Bader charge, e": -0.42, "guest's Bader volume, Å³": 12.5, "quanta of the guest's vibrations, meV": [26, 29, 29], "relaxation volume, Å³": 3.5, "strain energy of the fixed cell, eV": 0.01, "atoms around the guest (x y z from it, Å)": "Ru 1.45 -1.24 -1.45; Ru -1.45 -1.24 -1.45; Ru 1.45 -1.24 1.45; Ru -1.45 -1.24 1.45; Ru -1.48 1.69 -1.48; Ru 1.48 1.69 1.48; Ru -1.48 1.69 1.48; Ru 1.48 1.69 -1.48; Si 0.00 -2.78 0.00; Si 0.00 0.24 2.95; Si -2.95 0.24 0.00; Si 0.00 0.24 -2.95; Si 2.95 0.24 0.00; Si 0.00 3.13 0.00"}}}, "notes_on_the_results": {"doubts": ["The fixed cell holds 0.41 eV of strain with the lowest interstitial, and in a larger one its energy would probably be lower by half of that or more."]}, "run_times": ["a perfect crystal, relaxed in r²SCAN in VASP, 4 runs (2 atoms): 43 to 171 s each on 32 vCPUs (AMD EPYC, Intel Xeon).", "a perfect crystal, relaxed in PBEsol in VASP, 3 runs (2 atoms): 35 to 61 s each on 32 vCPUs (AMD EPYC, Intel Xeon).", "a perfect crystal, relaxed in RPBE in VASP, 3 runs (2 atoms): 33 to 104 s each on 32 vCPUs (AMD EPYC, Intel Xeon).", "a perfect crystal, relaxed in r²SCAN+rVV10 in VASP, 3 runs (2 atoms): 77 to 169 s each on 32 vCPUs (AMD EPYC, Intel Xeon).", "a reference gas, relaxed in r²SCAN in VASP, with its vibrations, 3 runs (2 to 3 atoms): 197 to 384 s each on 16 vCPUs (AMD EPYC).", "a reference gas, relaxed in PBEsol in VASP, with its vibrations, 3 runs (2 to 3 atoms): 159 to 232 s each on 16 vCPUs (AMD EPYC).", "a reference gas, relaxed in RPBE in VASP, with its vibrations, 3 runs (2 to 3 atoms): 90 to 222 s each on 16 vCPUs (AMD EPYC, Intel Xeon).", "a reference gas, relaxed in r²SCAN+rVV10 in VASP, with its vibrations, 3 runs (2 to 3 atoms): 550 to 1,131 s each on 16 vCPUs (AMD EPYC, Intel Xeon).", "single points in r²SCAN and r²SCAN+rVV10 in VASP, with Bader charges by critic2, and r²SCAN's levels on the fine mesh, 7 runs (107 to 109 atoms): 1,894 to 3,813 s each on 32 vCPUs (AMD EPYC, Intel Xeon).", "a PBEsol single point in VASP, on the coarse mesh, 7 runs (107 to 109 atoms): 411 to 718 s each on 16 vCPUs (AMD EPYC, Intel Xeon).", "a RPBE single point in VASP, on the coarse mesh, 7 runs (107 to 109 atoms): 646 to 1,094 s each on 16 vCPUs (AMD EPYC, Intel Xeon).", "a search for forms and paths with the learned potential PET-OMat-S 1.0, which only proposes structures (109 atoms): 422 s on 8 vCPUs (AMD EPYC).", "a search for forms and paths with the learned potential PET-MAD-S 1.6, which only proposes structures (109 atoms): 995 s on 8 vCPUs (AMD EPYC).", "the choice of the next runs, with any further paths from the learned potential PET-OMat-S 1.0, 4 runs: 1 to 34 s each on 4 vCPUs (AMD EPYC, Intel Xeon).", "a r²SCAN single point in VASP, to screen a proposed structure, 7 runs (107 to 109 atoms): 350 to 643 s each on 16 vCPUs (AMD EPYC, Intel Xeon).", "a r²SCAN relaxation in VASP, with the guest's force constants, 4 runs (108 to 109 atoms): 1,836 to 3,484 s each on 32 vCPUs (AMD EPYC, Intel Xeon).", "a r²SCAN search for a saddle in VASP, with the guest's force constants and a descent to its ends (109 atoms): 3,086 s on 32 vCPUs (AMD EPYC).", "PBEsol single points in VASP, with and without spin, 4 runs (108 to 109 atoms): 1,392 to 1,551 s each on 16 vCPUs (AMD EPYC, Intel Xeon).", "a search for single sites' forms with the learned potential PET-MAD-S 1.6, which only proposes structures, 2 runs (107 atoms): 390 to 628 s each on 4 vCPUs (AMD EPYC).", "a search for single sites' forms with the learned potential PET-OMat-S 1.0, which only proposes structures, 2 runs (107 atoms): 212 to 390 s each on 4 vCPUs (AMD EPYC).", "a r²SCAN relaxation in VASP, 2 runs (107 atoms): 842 to 882 s each on 32 vCPUs (AMD EPYC).", "a search for the guest's forms at a vacancy with the learned potential PET-OMat-S 1.0, which only proposes structures, 4 runs (108 atoms): 124 to 175 s each on 8 vCPUs (AMD EPYC).", "a search for the guest's forms at a vacancy with the learned potential PET-MAD-S 1.6, which only proposes structures, 2 runs (108 atoms): 273 to 351 s each on 8 vCPUs (AMD EPYC)."]}